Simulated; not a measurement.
{"series": "Local modes of Hf_Al–O_i in α-Al₂O₃, by charge", "what_changes": "the charge", "about": "These values are gathered from the members' own records, and the series may have further members that aren't given here. A pair of members is compared in the methods that have both. The methods disagree on it if two put it in opposite orders, each by more than any stated margin, and it's otherwise too close to tell if one is within that margin. Signs are counted likewise. A percentage is null where the mean size is within the margin. Agreement between methods doesn't show that they're right.", "quantities": [{"quantity": "the harmonic wavenumber of the highest local vibrational mode of the defect's light atoms and their neighbours, in cm⁻¹", "methods_and_checks": ["Plane-wave PAW DFT in VASP, by finite displacements, in cells of 64 to 224 sites. Each method relaxes the defect itself, on one fixed lattice. A mode counts as local only outside the host's phonon bands, so a defect with none may still vibrate faster than one whose mode lies in a gap between them. Another method's value is for the mode that is highest in r²SCAN, though it may not be that method's own highest. It's r²SCAN's value times their ratio, which may be from a smaller cell or fewer k-points. A small v is a vacancy. For modes of heavier atoms, r²SCAN passed a check against 45 measured lines in semiconductors, with none in an oxide. It found no mode for one. Its harmonic values of the rest were 2.0% off on average and 9% at worst, and its changes between defects in one host were 8% off, with the right sign in 269 of the 270 that were over 3%. HSE06 was about 2% off, and PBEsol and RPBE 3 to 4% too low."], "members": [{"member": "-1", "note": "In r²SCAN it lies 14% above the host's phonon bands. The light atom with the largest share is O (36%), which is nearest to Al at 1.87 Å and Al at 1.93 Å.", "r²SCAN": 996.0, "HSE06": 992.0, "PBEsol": 962.0, "RPBE": 970.0}, {"member": "+1", "note": "In r²SCAN it lies 24% above the host's phonon bands. The light atom with the largest share is O (54%), which is nearest to O at 1.42 Å and Al at 1.73 Å.", "r²SCAN": 1089.0, "HSE06": 1180.0, "PBEsol": 1055.0, "RPBE": 1046.0}, {"member": "+2", "note": "In r²SCAN it lies 19% above the host's phonon bands. The light atom with the largest share is O (47%), which is nearest to O at 1.38 Å and Al at 1.77 Å.", "r²SCAN": 1041.0, "HSE06": 1159.0, "PBEsol": 1019.0, "RPBE": 1006.0}], "agreement": {"margin": 10.0, "all methods": {"on_each_member's_sign": {"agree": 3, "disagree": 0}, "on_each_pair's_order": {"agree": 3, "disagree": 0}}, "HSE06 against r²SCAN": {"on_each_member's_sign": {"agree": 3, "disagree": 0}, "on_each_pair's_order": {"agree": 3, "disagree": 0}, "mean_difference": 68.3, "mean_absolute_difference_as_percent_of_the_mean_size": 6.8, "mean_absolute_difference_in_changes_between_members_as_percent_of_their_mean_size": 131.2}, "PBEsol against r²SCAN": {"on_each_member's_sign": {"agree": 3, "disagree": 0}, "on_each_pair's_order": {"agree": 3, "disagree": 0}, "mean_difference": -30.0, "mean_absolute_difference_as_percent_of_the_mean_size": 2.9, "mean_absolute_difference_in_changes_between_members_as_percent_of_their_mean_size": 12.9}, "RPBE against r²SCAN": {"on_each_member's_sign": {"agree": 3, "disagree": 0}, "on_each_pair's_order": {"agree": 3, "disagree": 0}, "mean_difference": -34.7, "mean_absolute_difference_as_percent_of_the_mean_size": 3.3, "mean_absolute_difference_in_changes_between_members_as_percent_of_their_mean_size": 18.3}}}]}